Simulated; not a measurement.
{"formula": "Y4Se7S", "space_group": "P1", "property": "band gap", "method": {"name": "HSE06, without phonons or spin–orbit coupling, but for the values that name the coupling", "program": "dft"}, "notes": ["Coordinates of k are in the reciprocal axes of the conventional cell."], "structure": {"cell": {"a": 4.058, "b": 8.234, "c": 8.212, "alpha": 90.2, "beta": 90.03, "gamma": 89.95}, "sites": [["Y", "1a", 0, 0, 0], ["Y", "1a", 0.048, 0.4998, 0.0102], ["Y", "1a", 0.4837, 0.7602, 0.56], ["Y", "1a", 0.5585, 0.2475, 0.5589], ["Se", "1a", 0.0297, 0.5008, 0.6534], ["Se", "1a", 0.0865, 0.2452, 0.2865], ["Se", "1a", 0.4632, 0.0058, 0.2798], ["Se", "1a", 0.5132, 0.753, 0.9127], ["Se", "1a", 0.5291, 0.2503, 0.9126], ["Se", "1a", 0.578, 0.5081, 0.282], ["Se", "1a", 0.9532, 0.7476, 0.2858], ["S", "1a", 0.0103, 0.0001, 0.6514]], "relaxed_in": "r²SCAN", "starting_structure": "a guess, made by putting other elements into another crystal's structure, and relaxing or resizing it with learned potentials"}, "values": {"band_gap_eV": 0.43, "gap_type": "indirect", "valence_top_at": "zone-boundary point k = (0.5, 0.5, −0.5)", "conduction_bottom_at": "Γ", "least_direct_gap_eV": 1.65, "least_direct_gap_at": "Γ", "band_gap_with_spin_orbit_eV": 0.43}, "ground_state": {"method": "r²SCAN", "program": "dft", "energy_above_hull_meV_per_atom": 34, "band_gap_eV": 0.16, "magnetic_order": "none"}, "notes_on_the_results": {"notes": ["Spin–orbit coupling doesn't change the gap in r²SCAN on this structure, and so is taken not to change HSE06's."], "on_the_method": {"known_error": "In our tests on 27 semiconductors to which it gave under 1 eV, HSE06 missed the measured gap by 0.2 eV on average."}}, "run_times": {"this_property": ["HSE06 single point with band energies (12 atoms, 63 k-points, bands at 5 k-points): 87 s on 16 vCPUs (AMD EPYC).", "r²SCAN+SOC single point with band energies (12 atoms, 60 k-points, with a search for the band edges over many further k-points): 81 s on 16 vCPUs (AMD EPYC).", "Together these used 45 vCPU-minutes.", "Of these, the runs added for a study of the band edges with spin–orbit coupling (methods run: r²SCAN+SOC) used 22 vCPU-minutes.", "A calculation may also rest on runs that weren't added for it."]}}